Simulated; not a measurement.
{"reaction": "IrCl3 + NH3 → IrH(NH2)Cl3", "what": "Oxidative addition in the gas: the metal inserts into the N–H bond of NH3.", "about": "One reaction of two uncharged molecules in the gas. The first is a precursor for atomic layer or chemical vapour deposition, a fragment of one or the product of its earlier exchanges, and the other a co-reactant, etchant, by-product or radical that it may meet. Such reactions run where doses overlap, and are only analogues of those on a surface. The reaction was listed by rule, so the same pair may react faster in another way, and its molecules may never have been made. Each is taken as a monomer, though some, such as BH3 and many of Al's, dimerise. Formulas show which atoms are joined, and no multiple bonds.", "method": {"program": "PySCF 2.15.1, in Gaussian basis sets with density fitting. Elements beyond Kr have scalar-relativistic core potentials, and lighter ones no relativity.", "search": "The learned potential OrbMol-v2 searched each molecule's shapes, conformers and spins. It sought the path from random guesses with the bonds half made, and by drawing the free molecules together, and followed each saddle down on both sides. Isomers of one complex are taken to interconvert freely.", "structures": "The lowest few forms of each molecule and the lowest path's saddles were relaxed in ωB97X-D3(BJ), in def2-TZVP with def2-SVP on C and H. So were that path's intermediates, and the reactants' complex and the deepest one where the potential binds them by over 34 kJ/mol, in one whole spin. That functional also gave the harmonic vibrations (by finite differences), the dipoles, the Mayer bond orders and the Hirshfeld charges, whose free atoms are spherical, spin-restricted Hartree–Fock ones.", "energies": "Single points on those structures in def2-TZVPD, with no counterpoise correction. ωB97M-V is the main method, and each molecule has the spin that is lowest in it. Open shells are unrestricted, and so is a singlet saddle, pair's complex or molecule with a partly filled d shell, where ωB97X-D3(BJ) finds that lower. Those states were tested for stability only in that functional, from which the others start. The d⁰ molecules of Cr, Ru and Os were tested too, unless a doubt says otherwise, but are taken as open shells only where all four functionals prefer that by 8 kJ/mol or more, since exact exchange favours it. Other singlet molecules are restricted and untested. r²SCAN has no exact exchange, and usually puts barriers too low. Spin–orbit coupling is left out, but for the levels of free O, OH and halogen atoms, which are from separate first-order PBE0 runs in our DFT code.", "CCSD(T)": "On restricted Hartree–Fock orbitals with a frozen core, in def2-TZVPP, plus MP2's change on going to def2-QZVPP. It isn't extrapolated to a complete basis. Transition metals' outer s and p shells, and the d shells of Ga to Br and In to I, are correlated in these valence bases with no counterpoise correction, which overbinds their saddles and complexes (by up to 26 kJ/mol, or 39%, in a few tests in MP2).", "thermal_terms": "Ideal gases at 1 bar, of rigid rotors with unscaled harmonic vibrations, each in one conformer. The entropy of modes under about 100 cm⁻¹ is damped by Grimme's formula. All the methods share these terms.", "rates": "Transition-state theory from the free reactants over each saddle, with Eckart's tunnelling. That is in series with their meeting, as hard spheres 5 Å across, and with the products' parting, by detailed balance with such a meeting (or for a single product, with its falling apart at kT/h). They're forward rates, in the limit of high pressure, with any complex in a steady state. An error of 10 kJ/mol changes one eightfold at 300 °C. The shared entropies' error can be tenfold too, and isn't in the spread."}, "known_errors": ["Against measurements on small molecules, ωB97M-V missed three of our five marks. Its reaction enthalpies are off by 7 kJ/mol on average (8%) in 27 cases with no transition metal, which passed, and by 20 (24%) in 14 with one, which missed. Its 16 rates of abstraction are off threefold on average, which passed. Its 12 other rates are off twentyfold, and their changes between like cases by 106%, which missed. The worst are its only two of transition metals: Ti(NMe2)4 with NH3 is ten million times too slow, for no known reason, and Fe(CO)4 with H2, which changes spin, 20,000 times too fast. Its 20 activation energies are off by 7 kJ/mol (42%), which missed. In that order CCSD(T), which lacks that Ti case, is off by 6%, 16%, elevenfold, eightfold and 21%. Four more cases have no calculated rate. Nearly all the rates are of silanes and germanes, and none is of Mo, W, Ru, Rh or Ir, nor of an exchange between centres, a silylation, an addition to an oxo or a transfer of O.", "In 47 random cases with a rate, most of them small, a separate search from other random starts gave one over ten times higher in 1 (2%), by 300,000 times, and over ten times lower in 2.", "DFT refines only the potential's lowest saddle for a stage, unless that fails. "], "molecules": {"IrCl3": {"spin": "triplet", "other_spins_over_it_kJ_mol": {"singlet": {"ωB97M-V": 14.1, "PW6B95-D3(BJ)": 18.3, "PBE0-D3(BJ)": 24.4, "r²SCAN-D4": 32.8}}, "charges_e": ["Ir +0.28"], "dipole_D": 1.08, "symmetry_number": 2}, "NH3": {"spin": "singlet", "reacting_bonds": ["N–H 1.01 Å, order 1.00"], "charges_e": ["N -0.33"], "dipole_D": 1.7, "symmetry_number": 3}, "IrH(NH2)Cl3": {"spin": "singlet", "other_spins_over_it_kJ_mol": {"triplet": {"ωB97M-V": 2.9, "PW6B95-D3(BJ)": -10.3, "PBE0-D3(BJ)": -14.3, "r²SCAN-D4": -22.6}}, "reacting_bonds": ["Ir–N 1.80 Å, order 1.45", "Ir–H 1.56 Å, order 0.91"], "charges_e": ["Ir +0.38"], "dipole_D": 3.46, "symmetry_number": 1}}, "the_parted_bond_in_the_product": "N–H 2.66 Å, order 0.04", "reaction_enthalpy_at_298_K_kJ_mol": {"ωB97M-V": -43.3, "PW6B95-D3(BJ)": -39.4, "PBE0-D3(BJ)": -48.7, "r²SCAN-D4": -62.8, "CCSD(T)": -64.7, "range": "25.3 kJ/mol, 49% of their mean size", "signs": "agree"}, "of_which_zero_point_kJ_mol": 3.8, "reaction_entropy_at_298_K_J_mol_K": -164.1, "ωB97M-V_reaction_free_energy_at_1_bar_kJ_mol": {"100 °C": 17.8, "200 °C": 33.9, "300 °C": 49.8, "400 °C": 65.4}, "paths": [{"whole_spin": "singlet", "tries": 192, "path": "The lowest found. A lower one may exist.", "stages": [{"saddle_between": "the reactants' complex and the product, by descents in DFT", "imaginary_mode_cm-1": "1312i", "enthalpy_over_the_free_reactants_at_298_K_kJ_mol": {"ωB97M-V": 13.2, "PW6B95-D3(BJ)": 6.6, "PBE0-D3(BJ)": -5.0, "r²SCAN-D4": -19.9, "range": "33.1 kJ/mol, 296% of their mean size", "signs": "differ"}, "of_which_zero_point_kJ_mol": -2.8, "entropy_at_298_K_J_mol_K": -168.0, "parting": ["N–H 1.53 Å, order 0.30"], "forming": ["Ir–N 1.96 Å, order 0.88", "Ir–H 1.61 Å, order 0.68"], "other_bonds_between_the_two": ["Cl–N 4.19 Å, order 0.12"], "charge_on_the_first_reactants_atoms_e": -0.25, "spin_on_them": -0.43, "structure_Å": "Ir 0.00 0.00 0.00; Cl 0.38 -0.08 2.22; Cl 2.12 0.56 -0.44; Cl -0.48 -0.30 -2.18; N -1.85 -0.51 0.38; H -1.31 0.91 0.21; H -2.54 -0.62 -0.35; H -2.21 -0.54 1.33"}]}, {"whole_spin": "triplet", "tries": 192, "path": "The lowest found. A lower one may exist.", "stages": [{"saddle_between": "the reactants' complex and the product, by descents in DFT", "imaginary_mode_cm-1": "1275i", "enthalpy_over_the_free_reactants_at_298_K_kJ_mol": {"ωB97M-V": -5.2, "PW6B95-D3(BJ)": -8.6, "PBE0-D3(BJ)": -21.5, "r²SCAN-D4": -37.9, "CCSD(T)": -11.6, "range": "32.7 kJ/mol, 193% of their mean size", "signs": "agree"}, "of_which_zero_point_kJ_mol": -2.7, "entropy_at_298_K_J_mol_K": -158.9, "parting": ["N–H 1.56 Å, order 0.29"], "forming": ["Ir–N 1.95 Å, order 0.91", "Ir–H 1.60 Å, order 0.69"], "other_bonds_between_the_two": ["Cl–N 4.19 Å, order 0.12"], "charge_on_the_first_reactants_atoms_e": -0.25, "spin_on_them": 1.6, "structure_Å": "Ir 0.00 0.00 0.00; Cl 0.79 1.95 -0.76; Cl -2.12 0.76 0.09; Cl 2.07 -0.84 0.34; N -0.69 -1.71 0.64; H -0.44 -1.29 -0.84; H -0.09 -2.51 0.79; H -1.69 -1.90 0.69"}], "lowest_complexes_found": [{"what": "the reactants' complex", "enthalpy_over_the_free_reactants_at_298_K_kJ_mol": {"ωB97M-V": -175.2, "PBE0-D3(BJ)": -166.9, "r²SCAN-D4": -159.8, "range": "15.4 kJ/mol, 9% of their mean size", "signs": "agree"}, "entropy_at_298_K_J_mol_K": -143.6, "parting": ["N–H 1.02 Å, order 0.95"], "forming": ["Ir–N 2.11 Å, order 0.55", "Ir–H 2.62 Å, order 0.00"], "charge_on_the_first_reactants_atoms_e": -0.34, "spin_on_them": 1.98}]}], "rates": {"whole_spin": "triplet", "°C": [100, 200, 300, 400], "log10_rate_constant_cm3_per_molecule_and_s": {"ωB97M-V": [-14.1, -14.1, -14.0, -13.8], "PW6B95-D3(BJ)": [-13.5, -13.5, -13.5, -13.4], "PBE0-D3(BJ)": [-11.7, -12.1, -12.3, -12.4], "r²SCAN-D4": [-9.6, -10.3, -10.8, -11.2], "CCSD(T)": [-13.1, -13.2, -13.2, -13.2], "range": [4.5, 3.8, 3.2, 2.6]}, "ωB97M-V_log10_chance_per_collision": [-4.9, -4.8, -4.8, -4.7], "ωB97M-V_limited_at_300_°C_by": "a saddle", "ωB97M-V_tunnelling_factor_at_the_highest_saddle": [0.67, 0.7, 0.72, 0.75]}, "doubts": ["A single product has to lose its energy in collisions, so at a reactor's low pressure the rate can be far lower, or the product may fall apart in another way.", "An open 5d shell has strong spin–orbit coupling, which is left out, and can move these energies by tens of kJ/mol.", "Some of these results are doubtful; see the notes after them."], "notes_on_the_results": {"doubts": ["IrH(NH2)Cl3 is lower as a triplet in PW6B95-D3(BJ) (10 kJ/mol) and PBE0-D3(BJ) (14 kJ/mol) and r²SCAN-D4 (23 kJ/mol), but every method's values are for the singlet.", "The singlet saddle mixes spins (⟨S²⟩ is 1.02 in ωB97M-V, for 0), so one determinant describes it poorly, and nothing was projected out.", "CCSD(T) is unsure for the triplet saddle, whose T1 diagnostic is 0.049.", "A complex didn't converge in PW6B95-D3(BJ).", "The rate is the triplet path's, which the products in their lowest spins can reach only by a change of spin. That crossing wasn't calculated, and can make it far slower, unless they can first form in that spin at little cost.", "At 100 °C and 1 bar a complex's free energy in ωB97M-V is 121 kJ/mol under both the free reactants' and the products'. So once collisions have cooled it the pair can be held there, and the products may come far more slowly than this rate, which counts only free reactants."]}, "run_times": ["search over shapes, conformers and spins, with the learned potential OrbMol-v2, 3 runs (4 to 8 atoms): 12 to 45 s each on 4 vCPUs (AMD EPYC, Intel Xeon).", "ωB97X-D3(BJ) relaxations and vibrations, and single points in four functionals, in PySCF, 2 runs (4 to 8 atoms): 2,136 to 2,587 s each on 16 vCPUs (AMD EPYC).", "ωB97X-D3(BJ) relaxations and vibrations, and single points in four functionals, in PySCF (4 atoms): 16 s on 4 vCPUs (AMD EPYC).", "search for a reaction's path, with the learned potential OrbMol-v2, 4 runs (8 atoms): 150 to 218 s each on 16 vCPUs (AMD EPYC).", "ωB97X-D3(BJ) saddle search and vibrations, and single points in four functionals, in PySCF, 2 runs (8 atoms): 1,051 to 1,433 s each on 8 vCPUs (AMD EPYC).", "ωB97X-D3(BJ) relaxation of a complex, its vibrations, and single points in four functionals, in PySCF (8 atoms): 2,181 s on 8 vCPUs (AMD EPYC).", "CCSD(T) in a triple-zeta basis, and MP2 in that and a quadruple-zeta one, in PySCF (8 atoms): 3,260 s on 16 vCPUs (Intel Xeon).", "CCSD(T) in a triple-zeta basis, and MP2 in that and a quadruple-zeta one, in PySCF, 2 runs (4 to 8 atoms): 564 to 628 s each on 8 vCPUs (AMD EPYC).", "CCSD(T) in a triple-zeta basis, and MP2 in that and a quadruple-zeta one, in PySCF (4 atoms): 8 s on 4 vCPUs (AMD EPYC)."]}